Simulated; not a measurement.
{"reaction": "SiHCl3 + Ga(CH3)3 → SiHCl2CH3 + Ga(CH3)2Cl", "what": "Exchange of ligands in the gas: Cl on Si changes places with CH3 on the Ga of Ga(CH3)3.", "about": "One reaction of two uncharged molecules in the gas. The first is a precursor for atomic layer or chemical vapour deposition, a fragment of one or the product of its earlier exchanges, and the other a co-reactant, etchant, by-product or radical that it may meet. Such reactions run where doses overlap, and are only analogues of those on a surface. The reaction was listed by rule, so the same pair may react faster in another way, and its molecules may never have been made. Each is taken as a monomer, though some, such as BH3 and many of Al's, dimerise. Formulas show which atoms are joined, and no multiple bonds.", "method": {"program": "PySCF 2.15.1, in Gaussian basis sets with density fitting. Elements beyond Kr have scalar-relativistic core potentials, and lighter ones no relativity.", "search": "The learned potential OrbMol-v2 searched each molecule's shapes, conformers and spins. It sought the path from random guesses with the bonds half made, and by drawing the free molecules together, and followed each saddle down on both sides. Isomers of one complex are taken to interconvert freely.", "structures": "The lowest few forms of each molecule and the lowest path's saddles were relaxed in ωB97X-D3(BJ), in def2-TZVP with def2-SVP on C and H. So were that path's intermediates, and the reactants' complex and the deepest one where the potential binds them by over 34 kJ/mol, in one whole spin. That functional also gave the harmonic vibrations (by finite differences), the dipoles, the Mayer bond orders and the Hirshfeld charges, whose free atoms are spherical, spin-restricted Hartree–Fock ones.", "energies": "Single points on those structures in def2-TZVPD, with no counterpoise correction. ωB97M-V is the main method, and each molecule has the spin that is lowest in it. Open shells are unrestricted, and so is a singlet saddle, pair's complex or molecule with a partly filled d shell, where ωB97X-D3(BJ) finds that lower. Those states were tested for stability only in that functional, from which the others start. The d⁰ molecules of Cr, Ru and Os were tested too, unless a doubt says otherwise, but are taken as open shells only where all four functionals prefer that by 8 kJ/mol or more, since exact exchange favours it. Other singlet molecules are restricted and untested. r²SCAN has no exact exchange, and usually puts barriers too low. Spin–orbit coupling is left out, but for the levels of free O, OH and halogen atoms, which are from separate first-order PBE0 runs in our DFT code.", "CCSD(T)": "On restricted Hartree–Fock orbitals with a frozen core, in def2-TZVPP, plus MP2's change on going to def2-QZVPP. It isn't extrapolated to a complete basis. Transition metals' outer s and p shells, and the d shells of Ga to Br and In to I, are correlated in these valence bases with no counterpoise correction, which overbinds their saddles and complexes (by up to 26 kJ/mol, or 39%, in a few tests in MP2).", "thermal_terms": "Ideal gases at 1 bar, of rigid rotors with unscaled harmonic vibrations, each in one conformer. The entropy of modes under about 100 cm⁻¹ is damped by Grimme's formula. All the methods share these terms.", "rates": "Transition-state theory from the free reactants over each saddle, with Eckart's tunnelling. That is in series with their meeting, as hard spheres 5 Å across, and with the products' parting, by detailed balance with such a meeting (or for a single product, with its falling apart at kT/h). They're forward rates, in the limit of high pressure, with any complex in a steady state. An error of 10 kJ/mol changes one eightfold at 300 °C. The shared entropies' error can be tenfold too, and isn't in the spread."}, "known_errors": ["Against measurements on small molecules, ωB97M-V missed three of our five marks. Its reaction enthalpies are off by 7 kJ/mol on average (8%) in 27 cases with no transition metal, which passed, and by 20 (24%) in 14 with one, which missed. Its 16 rates of abstraction are off threefold on average, which passed. Its 12 other rates are off twentyfold, and their changes between like cases by 106%, which missed. The worst are its only two of transition metals: Ti(NMe2)4 with NH3 is ten million times too slow, for no known reason, and Fe(CO)4 with H2, which changes spin, 20,000 times too fast. Its 20 activation energies are off by 7 kJ/mol (42%), which missed. In that order CCSD(T), which lacks that Ti case, is off by 6%, 16%, elevenfold, eightfold and 21%. Four more cases have no calculated rate. Nearly all the rates are of silanes and germanes, and none is of Mo, W, Ru, Rh or Ir, nor of an exchange between centres, a silylation, an addition to an oxo or a transfer of O.", "In 47 random cases with a rate, most of them small, a separate search from other random starts gave one over ten times higher in 1 (2%), by 300,000 times, and over ten times lower in 2.", "DFT refines only the potential's lowest saddle for a stage, unless that fails. "], "molecules": {"SiHCl3": {"spin": "singlet", "reacting_bonds": ["Si–Cl 2.03 Å, order 1.22"], "charges_e": ["Si +0.35"], "dipole_D": 0.83, "symmetry_number": 3}, "Ga(CH3)3": {"spin": "singlet", "reacting_bonds": ["Ga–C 1.97 Å, order 1.03"], "charges_e": ["Ga +0.52"], "dipole_D": 0.0, "symmetry_number": 6}, "SiHCl2CH3": {"spin": "singlet", "reacting_bonds": ["Si–C 1.85 Å, order 1.15"], "charges_e": ["Si +0.36"], "dipole_D": 2.09, "symmetry_number": 1}, "Ga(CH3)2Cl": {"spin": "singlet", "reacting_bonds": ["Ga–Cl 2.17 Å, order 1.04"], "charges_e": ["Ga +0.53"], "dipole_D": 2.94, "symmetry_number": 2}}, "reaction_enthalpy_at_298_K_kJ_mol": {"ωB97M-V": -71.1, "PW6B95-D3(BJ)": -72.8, "PBE0-D3(BJ)": -73.4, "r²SCAN-D4": -73.4, "CCSD(T)": -68.2, "range": "5.2 kJ/mol, 7% of their mean size", "signs": "agree"}, "of_which_zero_point_kJ_mol": 3.9, "reaction_entropy_at_298_K_J_mol_K": 8.5, "ωB97M-V_reaction_free_energy_at_1_bar_kJ_mol": {"100 °C": -74.6, "200 °C": -75.8, "300 °C": -77.1, "400 °C": -78.4}, "paths": [{"whole_spin": "singlet", "tries": 128, "path": "The lowest found. A lower one may exist.", "stages": [{"imaginary_mode_cm-1": "102i", "enthalpy_over_the_free_reactants_at_298_K_kJ_mol": {"ωB97M-V": 89.5, "PW6B95-D3(BJ)": 84.2, "PBE0-D3(BJ)": 81.4, "r²SCAN-D4": 83.5, "CCSD(T)": 96.0, "range": "14.6 kJ/mol, 17% of their mean size", "signs": "agree"}, "of_which_zero_point_kJ_mol": 7.9, "entropy_at_298_K_J_mol_K": -188.7, "parting": ["Si–Cl 2.22 Å, order 0.78", "Ga–C 2.27 Å, order 0.36"], "forming": ["Si–C 2.07 Å, order 0.83", "Ga–Cl 2.34 Å, order 0.51"], "charge_on_the_first_reactants_atoms_e": -0.17, "structure_Å": "Cl 0.00 0.00 0.00; Si -1.49 1.41 0.33; H -1.41 2.60 1.21; Cl -3.37 1.21 -0.83; Cl -2.43 0.26 1.87; Ga -1.95 1.65 -2.65; C -1.24 -0.05 -3.27; H -0.16 0.03 -3.47; H -1.74 -0.35 -4.20; H -1.39 -0.84 -2.52; C -2.67 3.23 -3.54; H -3.50 2.95 -4.20; H -3.03 3.97 -2.81; H -1.90 3.72 -4.16; C -0.63 2.64 -1.09; H -0.11 2.47 -2.06; H -1.09 3.64 -1.11; H 0.26 2.71 -0.45"}], "lowest_complexes_found": [{"what": "the products' complex", "enthalpy_over_the_free_reactants_at_298_K_kJ_mol": {"ωB97M-V": -101.1, "PW6B95-D3(BJ)": -101.0, "PBE0-D3(BJ)": -102.5, "r²SCAN-D4": -101.9, "range": "1.5 kJ/mol, 1% of their mean size", "signs": "agree"}, "entropy_at_298_K_J_mol_K": -155.0, "parting": ["Si–Cl 3.46 Å, order 0.05", "Ga–C 4.07 Å, order 0.00"], "forming": ["Si–C 1.84 Å, order 1.17", "Ga–Cl 2.20 Å, order 0.92"], "other_bonds_between_the_two": ["Cl–Ga 2.70 Å, order 0.21"], "charge_on_the_first_reactants_atoms_e": -0.11}]}], "rates": {"°C": [100, 200, 300, 400], "log10_rate_constant_cm3_per_molecule_and_s": {"ωB97M-V": [-28.8, -25.9, -24.0, -22.6], "PW6B95-D3(BJ)": [-28.0, -25.3, -23.5, -22.2], "PBE0-D3(BJ)": [-27.6, -25.0, -23.3, -22.0], "r²SCAN-D4": [-27.9, -25.2, -23.5, -22.2], "CCSD(T)": [-29.7, -26.6, -24.6, -23.1], "range": [2.1, 1.6, 1.3, 1.1]}, "ωB97M-V_log10_chance_per_collision": [-19.2, -16.4, -14.5, -13.2], "ωB97M-V_limited_at_300_°C_by": "a saddle", "ωB97M-V_tunnelling_factor_at_the_highest_saddle": [1.0, 1.0, 1.0, 1.0]}, "run_times": ["search over shapes, conformers and spins, with the learned potential OrbMol-v2, 4 runs (5 to 13 atoms): 15 to 24 s each on 4 vCPUs (AMD EPYC, Intel Xeon).", "ωB97X-D3(BJ) relaxations and vibrations, and single points in four functionals, in PySCF (5 atoms): 83 s on 8 vCPUs (Intel Xeon).", "ωB97X-D3(BJ) relaxations and vibrations, and single points in four functionals, in PySCF, 3 runs (8 to 13 atoms): 168 to 341 s each on 4 vCPUs (AMD EPYC, Intel Xeon).", "search for a reaction's path, with the learned potential OrbMol-v2, 2 runs (18 atoms): 414 to 437 s each on 16 vCPUs (AMD EPYC).", "ωB97X-D3(BJ) saddle search and vibrations, and single points in four functionals, in PySCF (18 atoms): 3,082 s on 8 vCPUs (Intel Xeon).", "ωB97X-D3(BJ) relaxation of a complex, its vibrations, and single points in four functionals, in PySCF (18 atoms): 1,507 s on 8 vCPUs (AMD EPYC).", "CCSD(T) in a triple-zeta basis, and MP2 in that and a quadruple-zeta one, in PySCF (18 atoms): 6,838 s on 32 vCPUs (AMD EPYC).", "CCSD(T) in a triple-zeta basis, and MP2 in that and a quadruple-zeta one, in PySCF (5 atoms): 143 s on 4 vCPUs (AMD EPYC).", "CCSD(T) in a triple-zeta basis, and MP2 in that and a quadruple-zeta one, in PySCF, 3 runs (8 to 13 atoms): 189 to 567 s each on 8 vCPUs (AMD EPYC, Intel Xeon)."]}